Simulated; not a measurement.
{"formula": "La11Y5O24", "space_group": "C2", "property": "infrared spectrum", "method": {"name": "r²SCAN, from the harmonic vibrations at Γ and the Born charges", "program": "dft", "known_error": "In our tests of r²SCAN on 200 measured infrared and Raman lines of 41 crystals, half of the frequencies were within 1.6% and nine in ten within 7%, soft ones worst, but no intensity was compared with a measurement."}, "notes": ["By symmetry, the optical modes are 57A + 60B, seen in both Raman and infrared spectra.", "Only a few kinds of bond are examined in naming a mode's motion, so it may also stretch others.", "The lines are at their harmonic, transverse frequencies. Stability away from Γ wasn't calculated. Intensities are areas, averaged over directions and for a mole of the formula as it's written. A relative one has the largest as 100. Brackets give the direction of the field that is absorbed. Only the main shares of the kinetic energy are given.", "The remaining notes are on the crystal's structure and ground state.", "The gap in r²SCAN is typically 20 to 30% too narrow, by our tests."], "caution": "Some of these results are doubtful; see the notes after them.", "structure": {"cell": {"a": 15.718, "b": 11.13, "c": 11.132, "beta": 134.73}, "sites": [["La", "2a", 0, 0, 0], ["La", "2a", 0, 0.4984, 0], ["La", "2b", 0, 0.937, 0.5], ["La", "4c", 0.2164, 0.4661, 0.4687], ["La", "4c", 0.22, 0.9683, 0.9707], ["La", "4c", 0.2474, 0.7151, 0.7157], ["La", "4c", 0.2494, 0.2198, 0.779], ["Y", "2b", 0, 0.4321, 0.5], ["Y", "4c", 0.0005, 0.2191, 0.7487], ["Y", "4c", 0.0018, 0.7154, 0.7498], ["O", "4c", 0.0895, 0.5838, 0.4798], ["O", "4c", 0.0953, 0.8442, 0.9792], ["O", "4c", 0.0965, 0.0921, 0.7115], ["O", "4c", 0.0962, 0.3439, 0.2123], ["O", "4c", 0.1237, 0.3587, 0.7713], ["O", "4c", 0.1267, 0.0831, 0.2828], ["O", "4c", 0.1263, 0.8492, 0.4712], ["O", "4c", 0.1269, 0.5836, 0.974], ["O", "4c", 0.1284, 0.3151, 0.5094], ["O", "4c", 0.1344, 0.1244, 0.0101], ["O", "4c", 0.1348, 0.6225, 0.2612], ["O", "4c", 0.1353, 0.8141, 0.7584]], "relaxed_in": "r²SCAN", "starting_structure": "a guess, made by putting other elements into another crystal's structure, and relaxing or resizing it with learned potentials"}, "values": {"infrared_active_lines": 117, "strongest_line_cm-1": 276, "its_intensity_km_per_mol": 4417, "total_intensity_km_per_mol": 36030, "highest_polar_longitudinal_frequency_cm-1": 560, "lines": [{"frequency_cm-1": 88, "symmetry": "A (∥ b)", "relative_intensity": 0, "raman_active": true, "kinetic_energy": "La 92%"}, {"frequency_cm-1": 88, "symmetry": "B (⊥ b)", "relative_intensity": 0, "raman_active": true, "kinetic_energy": "La 87%"}, {"frequency_cm-1": 89, "symmetry": "B (⊥ b)", "relative_intensity": 0, "raman_active": true, "kinetic_energy": "La 92%"}, {"frequency_cm-1": 92, "symmetry": "A (∥ b)", "relative_intensity": 0, "raman_active": true, "kinetic_energy": "La 67%, Y 25%"}, {"frequency_cm-1": 94, "symmetry": "B (⊥ b)", "relative_intensity": 0, "raman_active": true, "kinetic_energy": "La 68%, Y 22%"}, {"frequency_cm-1": 95, "symmetry": "B (⊥ b)", "relative_intensity": 0, "raman_active": true, "kinetic_energy": "La 92%"}, {"frequency_cm-1": 95, "symmetry": "A (∥ b)", "relative_intensity": 0, "raman_active": true, "kinetic_energy": "La 91%"}, {"frequency_cm-1": 99, "symmetry": "A (∥ b)", "relative_intensity": 0, "raman_active": true, "kinetic_energy": "La 67%, Y 27%"}, {"frequency_cm-1": 99, "symmetry": "B (⊥ b)", "relative_intensity": 0, "raman_active": true, "kinetic_energy": "La 75%, Y 18%"}, {"frequency_cm-1": 101, "symmetry": "A (∥ b)", "relative_intensity": 0, "raman_active": true, "kinetic_energy": "La 60%, Y 34%"}, {"frequency_cm-1": 102, "symmetry": "B (⊥ b)", "relative_intensity": 0, "raman_active": true, "kinetic_energy": "La 74%, Y 18%"}, {"frequency_cm-1": 105, "symmetry": "A (∥ b)", "relative_intensity": 0, "raman_active": true, "kinetic_energy": "La 57%, Y 37%"}, {"frequency_cm-1": 120, "symmetry": "A (∥ b)", "relative_intensity": 0, "raman_active": true, "kinetic_energy": "La 93%"}, {"frequency_cm-1": 123, "symmetry": "B (⊥ b)", "relative_intensity": 0, "raman_active": true, "kinetic_energy": "La 95%"}, {"frequency_cm-1": 125, "symmetry": "B (⊥ b)", "relative_intensity": 0, "raman_active": true, "kinetic_energy": "La 93%"}, {"frequency_cm-1": 128, "symmetry": "A (∥ b)", "relative_intensity": 0, "raman_active": true, "kinetic_energy": "La 85%"}, {"frequency_cm-1": 128, "symmetry": "B (⊥ b)", "relative_intensity": 0, "raman_active": true, "kinetic_energy": "La 95%"}, {"frequency_cm-1": 131, "symmetry": "B (⊥ b)", "relative_intensity": 0, "raman_active": true, "kinetic_energy": "La 74%, Y 22%"}, {"frequency_cm-1": 131, "symmetry": "A (∥ b)", "relative_intensity": 0, "raman_active": true, "kinetic_energy": "La 85%"}, {"frequency_cm-1": 133, "symmetry": "A (∥ b)", "relative_intensity": 0, "raman_active": true, "kinetic_energy": "La 87%"}, {"frequency_cm-1": 135, "symmetry": "B (⊥ b)", "relative_intensity": 0, "raman_active": true, "kinetic_energy": "La 64%, Y 31%"}, {"frequency_cm-1": 142, "symmetry": "A (∥ b)", "relative_intensity": 0, "raman_active": true, "kinetic_energy": "La 92%"}, {"frequency_cm-1": 142, "symmetry": "B (⊥ b)", "relative_intensity": 0, "raman_active": true, "kinetic_energy": "Y 61%, La 35%"}, {"frequency_cm-1": 144, "symmetry": "A (∥ b)", "relative_intensity": 0, "raman_active": true, "kinetic_energy": "Y 55%, La 43%"}, {"frequency_cm-1": 145, "symmetry": "B (⊥ b)", "relative_intensity": 0, "raman_active": true, "kinetic_energy": "La 54%, Y 43%"}, {"frequency_cm-1": 150, "symmetry": "B (⊥ b)", "relative_intensity": 0, "raman_active": true, "kinetic_energy": "Y 69%, La 27%"}, {"frequency_cm-1": 151, "symmetry": "A (∥ b)", "relative_intensity": 0, "raman_active": true, "kinetic_energy": "La 65%, Y 28%"}, {"frequency_cm-1": 161, "symmetry": "B (⊥ b)", "relative_intensity": 1, "raman_active": true, "kinetic_energy": "Y 52%, La 43%"}, {"frequency_cm-1": 166, "symmetry": "A (∥ b)", "relative_intensity": 0, "raman_active": true, "kinetic_energy": "Y 58%, La 36%"}, {"frequency_cm-1": 169, "symmetry": "B (⊥ b)", "relative_intensity": 0, "raman_active": true, "kinetic_energy": "Y 52%, La 40%"}, {"frequency_cm-1": 177, "symmetry": "B (⊥ b)", "relative_intensity": 0, "raman_active": true, "kinetic_energy": "La 89%"}, {"frequency_cm-1": 178, "symmetry": "A (∥ b)", "relative_intensity": 0, "raman_active": true, "kinetic_energy": "La 70%, Y 21%"}, {"frequency_cm-1": 180, "symmetry": "B (⊥ b)", "relative_intensity": 0, "raman_active": true, "kinetic_energy": "La 73%, Y 17%"}, {"frequency_cm-1": 182, "symmetry": "A (∥ b)", "relative_intensity": 2, "raman_active": true, "kinetic_energy": "Y 47%, La 41%"}, {"frequency_cm-1": 191, "symmetry": "A (∥ b)", "relative_intensity": 0, "raman_active": true, "kinetic_energy": "La 93%"}, {"frequency_cm-1": 192, "symmetry": "B (⊥ b)", "relative_intensity": 0, "raman_active": true, "kinetic_energy": "La 92%"}, {"frequency_cm-1": 195, "symmetry": "A (∥ b)", "relative_intensity": 2, "raman_active": true, "kinetic_energy": "Y 61%, La 26%"}, {"frequency_cm-1": 200, "symmetry": "B (⊥ b)", "relative_intensity": 1, "raman_active": true, "kinetic_energy": "Y 60%, La 23%, O 17%"}, {"frequency_cm-1": 200, "symmetry": "A (∥ b)", "relative_intensity": 0, "raman_active": true, "kinetic_energy": "Y 67%, La 21%"}, {"frequency_cm-1": 202, "symmetry": "B (⊥ b)", "relative_intensity": 2, "raman_active": true, "kinetic_energy": "La 47%, Y 40%"}, {"frequency_cm-1": 202, "symmetry": "B (⊥ b)", "relative_intensity": 0, "raman_active": true, "kinetic_energy": "Y 56%, La 31%"}, {"frequency_cm-1": 204, "symmetry": "A (∥ b)", "relative_intensity": 0, "raman_active": true, "kinetic_energy": "Y 66%, La 22%"}, {"frequency_cm-1": 232, "symmetry": "A (∥ b)", "relative_intensity": 13, "raman_active": true, "kinetic_energy": "O 82%", "motion": "stretches Y–O and La–O"}, {"frequency_cm-1": 232, "symmetry": "B (⊥ b)", "relative_intensity": 37, "raman_active": true, "kinetic_energy": "O 85%", "motion": "stretches Y–O and La–O"}, {"frequency_cm-1": 236, "symmetry": "B (⊥ b)", "relative_intensity": 38, "raman_active": true, "kinetic_energy": "O 72%, La 17%"}, {"frequency_cm-1": 240, "symmetry": "B (⊥ b)", "relative_intensity": 15, "raman_active": true, "kinetic_energy": "La 46%, Y 32%, O 22%"}, {"frequency_cm-1": 242, "symmetry": "A (∥ b)", "relative_intensity": 6, "raman_active": true, "kinetic_energy": "La 48%, Y 36%, O 15%"}, {"frequency_cm-1": 244, "symmetry": "B (⊥ b)", "relative_intensity": 2, "raman_active": true, "kinetic_energy": "Y 45%, La 40%, O 16%"}, {"frequency_cm-1": 259, "symmetry": "A (∥ b)", "relative_intensity": 20, "raman_active": true, "kinetic_energy": "O 92%", "motion": "stretches Y–O"}, {"frequency_cm-1": 261, "symmetry": "B (⊥ b)", "relative_intensity": 82, "raman_active": true, "kinetic_energy": "O 86%", "motion": "stretches Y–O and La–O"}, {"frequency_cm-1": 268, "symmetry": "B (⊥ b)", "relative_intensity": 8, "raman_active": true, "kinetic_energy": "O 91%", "motion": "stretches La–O"}, {"frequency_cm-1": 268, "symmetry": "A (∥ b)", "relative_intensity": 40, "raman_active": true, "kinetic_energy": "O 91%", "motion": "stretches La–O"}, {"frequency_cm-1": 269, "symmetry": "A (∥ b)", "relative_intensity": 69, "raman_active": true, "kinetic_energy": "O 86%", "motion": "stretches La–O"}, {"frequency_cm-1": 269, "symmetry": "B (⊥ b)", "relative_intensity": 15, "raman_active": true, "kinetic_energy": "O 93%", "motion": "stretches La–O"}, {"frequency_cm-1": 270, "symmetry": "B (⊥ b)", "relative_intensity": 31, "raman_active": true, "kinetic_energy": "O 92%", "motion": "stretches La–O"}, {"frequency_cm-1": 272, "symmetry": "B (⊥ b)", "relative_intensity": 11, "raman_active": true, "kinetic_energy": "O 89%", "motion": "stretches La–O"}, {"frequency_cm-1": 273, "symmetry": "A (∥ b)", "relative_intensity": 30, "raman_active": true, "kinetic_energy": "O 95%", "motion": "stretches La–O"}, {"frequency_cm-1": 276, "symmetry": "B (⊥ b)", "relative_intensity": 100, "raman_active": true, "kinetic_energy": "O 80%, Y 15%", "motion": "stretches La–O and Y–O"}, {"frequency_cm-1": 277, "symmetry": "A (∥ b)", "relative_intensity": 6, "raman_active": true, "kinetic_energy": "O 96%", "motion": "stretches La–O"}, {"frequency_cm-1": 279, "symmetry": "A (∥ b)", "relative_intensity": 1, "raman_active": true, "kinetic_energy": "O 97%"}, {"frequency_cm-1": 279, "symmetry": "B (⊥ b)", "relative_intensity": 1, "raman_active": true, "kinetic_energy": "O 97%", "motion": "stretches La–O"}, {"frequency_cm-1": 280, "symmetry": "A (∥ b)", "relative_intensity": 17, "raman_active": true, "kinetic_energy": "O 95%", "motion": "stretches La–O"}, {"frequency_cm-1": 282, "symmetry": "B (⊥ b)", "relative_intensity": 2, "raman_active": true, "kinetic_energy": "O 95%", "motion": "stretches La–O"}, {"frequency_cm-1": 284, "symmetry": "A (∥ b)", "relative_intensity": 17, "raman_active": true, "kinetic_energy": "O 95%"}, {"frequency_cm-1": 286, "symmetry": "B (⊥ b)", "relative_intensity": 15, "raman_active": true, "kinetic_energy": "O 96%", "motion": "stretches Y–O and La–O"}, {"frequency_cm-1": 288, "symmetry": "B (⊥ b)", "relative_intensity": 1, "raman_active": true, "kinetic_energy": "O 96%", "motion": "stretches La–O"}, {"frequency_cm-1": 288, "symmetry": "A (∥ b)", "relative_intensity": 1, "raman_active": true, "kinetic_energy": "O 96%", "motion": "stretches La–O"}, {"frequency_cm-1": 290, "symmetry": "A (∥ b)", "relative_intensity": 10, "raman_active": true, "kinetic_energy": "O 94%", "motion": "stretches La–O"}, {"frequency_cm-1": 292, "symmetry": "B (⊥ b)", "relative_intensity": 94, "raman_active": true, "kinetic_energy": "O 90%", "motion": "stretches Y–O and La–O"}, {"frequency_cm-1": 294, "symmetry": "B (⊥ b)", "relative_intensity": 50, "raman_active": true, "kinetic_energy": "O 92%", "motion": "stretches Y–O and La–O"}, {"frequency_cm-1": 295, "symmetry": "A (∥ b)", "relative_intensity": 8, "raman_active": true, "kinetic_energy": "O 95%", "motion": "stretches La–O"}, {"frequency_cm-1": 296, "symmetry": "A (∥ b)", "relative_intensity": 3, "raman_active": true, "kinetic_energy": "O 95%", "motion": "stretches La–O"}, {"frequency_cm-1": 300, "symmetry": "B (⊥ b)", "relative_intensity": 0, "raman_active": true, "kinetic_energy": "O 95%", "motion": "stretches La–O"}, {"frequency_cm-1": 302, "symmetry": "B (⊥ b)", "relative_intensity": 0, "raman_active": true, "kinetic_energy": "O 96%", "motion": "stretches La–O"}, {"frequency_cm-1": 303, "symmetry": "A (∥ b)", "relative_intensity": 6, "raman_active": true, "kinetic_energy": "O 96%", "motion": "stretches La–O"}, {"frequency_cm-1": 309, "symmetry": "B (⊥ b)", "relative_intensity": 1, "raman_active": true, "kinetic_energy": "O 95%", "motion": "stretches La–O"}, {"frequency_cm-1": 311, "symmetry": "A (∥ b)", "relative_intensity": 0, "raman_active": true, "kinetic_energy": "O 95%"}, {"frequency_cm-1": 314, "symmetry": "A (∥ b)", "relative_intensity": 0, "raman_active": true, "kinetic_energy": "O 94%", "motion": "stretches La–O"}, {"frequency_cm-1": 316, "symmetry": "B (⊥ b)", "relative_intensity": 1, "raman_active": true, "kinetic_energy": "O 97%", "motion": "stretches La–O"}, {"frequency_cm-1": 317, "symmetry": "A (∥ b)", "relative_intensity": 2, "raman_active": true, "kinetic_energy": "O 97%", "motion": "stretches La–O"}, {"frequency_cm-1": 322, "symmetry": "B (⊥ b)", "relative_intensity": 0, "raman_active": true, "kinetic_energy": "O 95%", "motion": "stretches La–O"}, {"frequency_cm-1": 324, "symmetry": "A (∥ b)", "relative_intensity": 0, "raman_active": true, "kinetic_energy": "O 96%", "motion": "stretches La–O and Y–O"}, {"frequency_cm-1": 329, "symmetry": "B (⊥ b)", "relative_intensity": 3, "raman_active": true, "kinetic_energy": "O 95%", "motion": "stretches La–O"}, {"frequency_cm-1": 337, "symmetry": "A (∥ b)", "relative_intensity": 1, "raman_active": true, "kinetic_energy": "O 92%"}, {"frequency_cm-1": 340, "symmetry": "B (⊥ b)", "relative_intensity": 8, "raman_active": true, "kinetic_energy": "O 97%", "motion": "stretches La–O"}, {"frequency_cm-1": 342, "symmetry": "A (∥ b)", "relative_intensity": 3, "raman_active": true, "kinetic_energy": "O 97%", "motion": "stretches La–O"}, {"frequency_cm-1": 346, "symmetry": "A (∥ b)", "relative_intensity": 0, "raman_active": true, "kinetic_energy": "O 93%"}, {"frequency_cm-1": 347, "symmetry": "B (⊥ b)", "relative_intensity": 4, "raman_active": true, "kinetic_energy": "O 97%", "motion": "stretches La–O"}, {"frequency_cm-1": 351, "symmetry": "A (∥ b)", "relative_intensity": 0, "raman_active": true, "kinetic_energy": "O 98%", "motion": "stretches La–O"}, {"frequency_cm-1": 354, "symmetry": "A (∥ b)", "relative_intensity": 1, "raman_active": true, "kinetic_energy": "O 98%", "motion": "stretches La–O"}, {"frequency_cm-1": 365, "symmetry": "B (⊥ b)", "relative_intensity": 0, "raman_active": true, "kinetic_energy": "O 98%", "motion": "stretches La–O"}, {"frequency_cm-1": 368, "symmetry": "A (∥ b)", "relative_intensity": 0, "raman_active": true, "kinetic_energy": "O 97%", "motion": "stretches La–O and Y–O"}, {"frequency_cm-1": 370, "symmetry": "B (⊥ b)", "relative_intensity": 0, "raman_active": true, "kinetic_energy": "O 98%", "motion": "stretches La–O and Y–O"}, {"frequency_cm-1": 376, "symmetry": "B (⊥ b)", "relative_intensity": 0, "raman_active": true, "kinetic_energy": "O 98%", "motion": "stretches La–O"}, {"frequency_cm-1": 377, "symmetry": "B (⊥ b)", "relative_intensity": 2, "raman_active": true, "kinetic_energy": "O 98%", "motion": "stretches La–O"}, {"frequency_cm-1": 384, "symmetry": "A (∥ b)", "relative_intensity": 3, "raman_active": true, "kinetic_energy": "O 98%", "motion": "stretches La–O"}, {"frequency_cm-1": 386, "symmetry": "B (⊥ b)", "relative_intensity": 1, "raman_active": true, "kinetic_energy": "O 99%", "motion": "stretches La–O"}, {"frequency_cm-1": 393, "symmetry": "A (∥ b)", "relative_intensity": 0, "raman_active": true, "kinetic_energy": "O 99%", "motion": "stretches La–O"}, {"frequency_cm-1": 393, "symmetry": "B (⊥ b)", "relative_intensity": 0, "raman_active": true, "kinetic_energy": "O 99%", "motion": "stretches La–O"}, {"frequency_cm-1": 397, "symmetry": "B (⊥ b)", "relative_intensity": 1, "raman_active": true, "kinetic_energy": "O 98%", "motion": "stretches La–O"}, {"frequency_cm-1": 401, "symmetry": "A (∥ b)", "relative_intensity": 0, "raman_active": true, "kinetic_energy": "O 99%", "motion": "stretches La–O"}, {"frequency_cm-1": 411, "symmetry": "B (⊥ b)", "relative_intensity": 0, "raman_active": true, "kinetic_energy": "O 99%", "motion": "stretches La–O"}, {"frequency_cm-1": 476, "symmetry": "B (⊥ b)", "relative_intensity": 0, "raman_active": true, "kinetic_energy": "O 95%"}, {"frequency_cm-1": 478, "symmetry": "A (∥ b)", "relative_intensity": 0, "raman_active": true, "kinetic_energy": "O 95%", "motion": "stretches La–O"}, {"frequency_cm-1": 480, "symmetry": "A (∥ b)", "relative_intensity": 0, "raman_active": true, "kinetic_energy": "O 96%"}, {"frequency_cm-1": 482, "symmetry": "B (⊥ b)", "relative_intensity": 0, "raman_active": true, "kinetic_energy": "O 96%"}, {"frequency_cm-1": 508, "symmetry": "B (⊥ b)", "relative_intensity": 4, "raman_active": true, "kinetic_energy": "O 95%", "motion": "stretches La–O"}, {"frequency_cm-1": 509, "symmetry": "A (∥ b)", "relative_intensity": 3, "raman_active": true, "kinetic_energy": "O 95%", "motion": "stretches La–O"}, {"frequency_cm-1": 510, "symmetry": "B (⊥ b)", "relative_intensity": 3, "raman_active": true, "kinetic_energy": "O 95%", "motion": "stretches La–O"}, {"frequency_cm-1": 513, "symmetry": "A (∥ b)", "relative_intensity": 0, "raman_active": true, "kinetic_energy": "O 100%", "motion": "stretches Y–O"}, {"frequency_cm-1": 519, "symmetry": "A (∥ b)", "relative_intensity": 0, "raman_active": true, "kinetic_energy": "O 99%", "motion": "stretches La–O"}, {"frequency_cm-1": 522, "symmetry": "A (∥ b)", "relative_intensity": 0, "raman_active": true, "kinetic_energy": "O 100%", "motion": "stretches La–O"}, {"frequency_cm-1": 531, "symmetry": "A (∥ b)", "relative_intensity": 0, "raman_active": true, "kinetic_energy": "O 96%", "motion": "stretches La–O"}, {"frequency_cm-1": 533, "symmetry": "A (∥ b)", "relative_intensity": 0, "raman_active": true, "kinetic_energy": "O 96%", "motion": "stretches La–O"}, {"frequency_cm-1": 535, "symmetry": "B (⊥ b)", "relative_intensity": 0, "raman_active": true, "kinetic_energy": "O 97%", "motion": "stretches La–O and Y–O"}, {"frequency_cm-1": 536, "symmetry": "A (∥ b)", "relative_intensity": 0, "raman_active": true, "kinetic_energy": "O 97%", "motion": "stretches La–O and Y–O"}, {"frequency_cm-1": 540, "symmetry": "B (⊥ b)", "relative_intensity": 0, "raman_active": true, "kinetic_energy": "O 97%", "motion": "stretches La–O"}]}, "ground_state": {"method": "r²SCAN", "program": "dft", "energy_above_hull_meV_per_atom": 26, "magnetic_order": "none"}, "notes_on_the_results": {"notes": ["The second strongest line, at 292 cm⁻¹, is 94% as strong as the strongest, so a small error could make them change places.", "The Born charges, as means over directions and each element's atoms, are 3.94 for La, 3.77 for Y and −2.59 for O. A line's dipole needn't follow from the mean Born charges, since their principal values run from 2.80 to 4.35 for Y."]}, "run_times": {"this_property": ["r²SCAN DFPT Γ-point phonons, permittivity and Born charges with their ground state (40 atoms, 16 k-points, further k-points of its own for the field's response): 8.0 min on 16 vCPUs (Intel Xeon)."]}}